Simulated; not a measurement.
{"series": "Pairs of an interstitial H with a defect on a site of O in β-Ga2O3, at the charge 0", "what_changes": "the partner", "about": "These values are gathered from the members' own records, and the series may have further members that aren't given here. A pair of members is compared in the methods that have both. The methods disagree on it if two put it in opposite orders, each by more than any stated margin, and it's otherwise too close to tell if one is within that margin. Signs are counted likewise. A percentage is null where the mean size is within the margin. Agreement between methods doesn't show that they're right.", "quantities": [{"quantity": "the relaxation volume, in Å³", "methods_and_checks": ["Plane-wave PAW DFT, from supercells' stresses, with each method on its own lattice. Against measurements, and as a share of their mean size, HSE06 missed the volumes of 12 dopants in Si, Ge, GaAs and diamond by 20% on average, the pressure shifts of 16 levels in Si, Ge, GaAs and InP by 19%, and the traceless dipoles of 6 defects in Si and diamond by 26%, with every clear sign right. Most of those levels' shifts are largely the band's own. No other host was checked, and so no oxide or nitride."], "members": [{"member": "F on a site of O", "HSE06": 7.1, "DD-r²SCAN": 6.8, "r²SCAN": 7.0}, {"member": "N on a site of O", "HSE06": 3.1, "DD-r²SCAN": 3.0, "r²SCAN": 3.1}], "agreement": {"margin": 0.7, "all methods": {"on_each_member's_sign": {"agree": 2, "disagree": 0}, "on_each_pair's_order": {"agree": 1, "disagree": 0}}, "DD-r²SCAN against HSE06": {"on_each_member's_sign": {"agree": 2, "disagree": 0}, "on_each_pair's_order": {"agree": 1, "disagree": 0}, "mean_difference": -0.2, "mean_absolute_difference_as_percent_of_the_mean_size": 3.9, "mean_absolute_difference_in_changes_between_members_as_percent_of_their_mean_size": 5.0}, "r²SCAN against HSE06": {"on_each_member's_sign": {"agree": 2, "disagree": 0}, "on_each_pair's_order": {"agree": 1, "disagree": 0}, "mean_difference": -0.05, "mean_absolute_difference_as_percent_of_the_mean_size": 1.0, "mean_absolute_difference_in_changes_between_members_as_percent_of_their_mean_size": 2.5}}}]}